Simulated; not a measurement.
{"series": "Adsorption of SiH2(NEt2)2 on bare silicides and aluminides", "what_changes": "the compound", "about": "These values are gathered from the members' own records, and the series may have further members that aren't given here. A pair of members is compared in the methods that have both. The methods disagree on it if two put it in opposite orders, each by more than any stated margin, and it's otherwise too close to tell if one is within that margin. Signs are counted likewise. A percentage is null where the mean size is within the margin. Agreement between methods doesn't show that they're right.", "quantities": [{"quantity": "adsorption energy, in eV", "methods_and_checks": ["Plane-wave PAW DFT, with one adsorbate in a periodic slab's cell. A learned potential proposed the poses, r²SCAN+rVV10 relaxed the best, and the other functionals took its lowest structure, which they relaxed again on metals and left as it was elsewhere, so another form may be lower in them. Each value is for the lowest structure found in which the adsorbate stays whole, counted from the clean slab and the free adsorbate, and is negative for binding. A member that reacted in every start, or in effect in its lowest structure, is missing. Reactions weren't searched for and no barrier was calculated, so a member with no remark on a lower product may be only metastable too. Members can also differ in their cell, as each one's coverage shows, and unlike surfaces in their slab's thickness and in how fully they're ended."], "members": [{"member": "bare C54-TiSi₂(001)", "note": "0.6 per nm²; N bonded to the surface's Ti at 2.19 Å, with 2 Si–N bonds much stretched; counted from a metastable form of the clean slab; its class is unchecked against measurements; its own record has a doubt", "r²SCAN+rVV10": -1.73, "rev-vdW-DF2": -1.73, "optB88-vdW": -1.76}, {"member": "bare CoSi₂(111), ending in a Si–Co–Si trilayer", "note": "0.9 per nm²; Si bonded to the surface's Co at 2.33 Å, with 2 Si–N bonds much stretched; the search also met a lower product of a reaction, at -3.02 eV in r²SCAN+rVV10; its class is unchecked against measurements; its own record has a doubt", "r²SCAN+rVV10": -2.27, "rev-vdW-DF2": -1.95}, {"member": "bare NiSi(010), in the setting Pnma, whose b is the shortest axis", "note": "0.4 per nm²; Si bonded to the surface's Ni at 2.23 Å; counted from a metastable form of the clean slab; its class is unchecked against measurements", "r²SCAN+rVV10": -2.6, "rev-vdW-DF2": -2.26, "vdW-DF2": -0.59}], "agreement": {"margin": 0.05, "all methods": {"on_each_member's_sign": {"agree": 3, "disagree": 0}, "on_each_pair's_order": {"agree": 3, "disagree": 0}}, "rev-vdW-DF2 against r²SCAN+rVV10": {"on_each_member's_sign": {"agree": 3, "disagree": 0}, "on_each_pair's_order": {"agree": 3, "disagree": 0}, "mean_difference": 0.22, "mean_absolute_difference_as_percent_of_the_mean_size": 10.0, "mean_absolute_difference_in_changes_between_members_as_percent_of_their_mean_size": 39.1}}}]}